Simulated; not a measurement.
{"material": "F-43m CdSe(110) on F-43m AlAs(100)", "family": "junctions of semiconductors and insulators", "design": {"substrate": "AlAs", "film": "CdSe F-43m", "fit": 1}, "method": "One abrupt interface between two stoichiometric slabs in vacuum, at 0 K, with the film strained to the substrate. Indices are on the axes of each space group's standard setting. Each crystal was relaxed beforehand in r²SCAN+rVV10 in VASP. The learned potential PET-MAD ranked its faces and endings, and with D3 chose the arrangement, and but for magnetic metals and some other magnets set the film's thinning and inner displacements and each slab's far face, which DFT holds as they are. r²SCAN+rVV10 in our DFT code (PAW, 480 eV, dipole correction) relaxed up to 6 Å on each side of the interface, and the same atoms of each slab alone, for up to three pairs of endings. The values are those of the pair with the highest work of separation less the cost of its two cuts, which is the potential's less what the bare slabs gain in DFT. Band edges are those of the unstrained bulk crystals in HSE06, plus any spin–orbit shift from r²SCAN in VASP, lined up by the atoms' potentials in each slab's middle, and followed to the interface along any field there.", "check_against_measurements": {"summary": "The valence offsets were compared with published measurements on 103 pairs, whatever face was measured, and the conduction offsets on 40, many of them derived from measured gaps. They were 0.91 and 0.93 eV off (root mean square). Half of the valence offsets were within 0.38 eV, but 19 missed by over 1 eV, and the worst by 3.9 eV. Sorted afterwards, those with a face that is said to be made neutral by a partly filled plane, or with a warning of a field, did no better than predicting no change, and those with a gap of over 6 eV were about 1.2 eV off. The work and the dipole are unchecked. About a fifth of the library was added after this comparison: most of its magnets, ordered alloys and semimetals, every crystal of over 24 atoms, and those with Pr, Nd or a noble gas.", "properties": {"valence offset": {"bar": "missed, with a mean error in a change of 0.92 eV, against a bar of 0.35 and 1.76 for predicting no change", "least_change_taken_as_resolved": "0.95 eV"}, "conduction offset": {"bar": "missed, with a mean error in a change of 0.70 eV, against a bar of 0.35 and 1.42 for predicting no change", "least_change_taken_as_resolved": "0.95 eV"}}}, "known_limit": "Our DFT code often warns that a k-mesh, which is shifted off Γ, lacks the crystal's symmetry. For 107 bulk crystals with that warning, the HSE06 gaps were within 0.1 eV of VASP's. Its effect on the slabs is untested.", "warnings": ["Nothing tests how far the two crystals would react in time, or whether this interface could be grown. Other faces, endings or oxygen contents can give very different values."], "caution": "Some of these results are doubtful; see the notes after them.", "substrate": {"formula": "AlAs", "space_group": "F-43m", "lattice_lengths_A": [5.667, 5.667, 5.667], "face": "(100)", "cells_in_the_ending": 2, "outer_planes_before_relaxing": "As, Al₂ at 1.4 Å, As₂ at 2.8 Å", "on_the_relaxed_bare_face": "each element's outermost atom lies at a depth of 0.0 Å for As and 1.8 Å for Al", "hse06_gap_eV": 1.98, "r2scan_rvv10_gap_without_spin_orbit_coupling_eV": 1.76, "spin_orbit_coupling_included": true, "bare_ionisation_energy_eV": 6.66, "bare_electron_affinity_eV": 4.68}, "film": {"formula": "CdSe", "space_group": "F-43m", "lattice_lengths_A": [6.111, 6.111, 6.111], "face": "(110)", "cells_in_the_ending": 1, "outer_planes_before_relaxing": "CdSe, CdSe at 2.2 Å", "on_the_relaxed_bare_face": "each element's outermost atom lies at a depth of 0.0 Å for Se and 0.8 Å for Cd", "note": "The lattice lengths are the unstrained crystal's, and the bare levels the strained film's.", "hse06_gap_eV": 1.39, "r2scan_rvv10_gap_without_spin_orbit_coupling_eV": 1.01, "spin_orbit_coupling_included": true, "bare_ionisation_energy_eV": 6.19, "bare_electron_affinity_eV": 4.8}, "fit": "6 cells of CdSe(110) on 10 of AlAs(100), with [1-10] along [02-1], in 160.6 Å² and 272 atoms; the film is strained by +3.7% and −2.2% in the plane and −1.2% along its normal", "values": {"valence_offset_eV": -0.36, "conduction_offset_eV": -0.95, "work_of_separation_J_per_m2": 0.96, "shortest_distance_across_A": 2.44, "interface_dipole_eV": -0.83, "alignment": "staggered (type II), with the lower conduction edge in CdSe and the higher valence edge in AlAs"}, "standard_errors": {}, "definitions": {"valence_offset_eV": "The film's valence edge less the substrate's.", "conduction_offset_eV": "The film's conduction edge less the substrate's.", "work_of_separation_J_per_m2": "The energy to part the interface into two relaxed slabs, with the film still strained.", "shortest_distance_across_A": "The shortest distance between an atom of the substrate and one of the film.", "interface_dipole_eV": "How far joining raises the film's levels against the substrate's, from where a common vacuum level puts them."}, "search": ["the learned potential PET-MAD, with D3's dispersion, relaxed 32 placings of 2 pairs of endings, and has a work of separation of 0.89 J/m² for this one", "AlAs(100) is made neutral by a partly filled outer plane, and ends, before relaxing and in 2 cells of its face, in As, Al₂ at 1.4 Å, As₂ at 2.8 Å", "CdSe ends, before relaxing and in one cell of its face, in CdSe, CdSe at 2.2 Å"], "other_endings": ["in the same DFT with AlAs ending in Al, As₂ at 1.4 Å, Al₂ at 2.8 Å, which ranks 0.05 J/m² behind: valence offset −0.73 eV, conduction offset −1.32 eV, dipole −0.26 eV and work of separation 0.61 J/m², with a bare ionisation energy of 5.73 eV for AlAs and Se–Al nearest across (its joined cell's furthest atom, of Cd, moved 1.16 Å; less sure, for a rearranged bare slab)"], "bonding": "shortest distance across 2.44 Å (Se–As, the film's atom first); contacts within 1.17 times their covalent radii and 0.7 Å of both atoms' shortest: Se–As 1.2 per nm² at 2.44–2.45 Å, Se–Al 3.7 per nm² at 2.45–2.52 Å, Cd–As 3.7 per nm² at 2.52–2.99 Å, Cd–Al 1.9 per nm² at 2.54–2.85 Å", "structure": {"cell_A": [[-4.007, 12.022, 0.0], [-12.022, -4.007, 0.0], [0.0, 0.0, 56.0]], "symbols": "As Al Al As As Al Al As As Al Al As As Al Al As As Al Al As As Al Al As As Al Al As As Al Al As As Al Al As As Al Al As As Al Al As As Al Al As As Al Al As As Al Al As As Al Al As As Al Al As As Al Al As As Al Al As As Al Al As As Al Al As As Al Al As As Al Al As As Al Al As As Al Al As As Al Al As As Al Al As As Al Al As As Al Al As As Al Al As As Al Al As As Al Al As As Al Al As As Al Al As As Al Al As As Al Al As Cd Se Cd Se Cd Se Cd Se Cd Se Cd Se Cd Se Cd Se Cd Se Cd Se Cd Se Cd Se Cd Se Cd Se Cd Se Cd Se Cd Se Cd Se Cd Se Cd Se Cd Se Cd Se Cd Se Cd Se Cd Se Cd Se Cd Se Cd Se Cd Se Cd Se Cd Se Cd Se Cd Se Cd Se Cd Se Cd Se Cd Se Cd Se Cd Se Cd Se Cd Se Cd Se Cd Se Cd Se Cd Se Cd Se Cd Se Cd Se Cd Se Cd Se Cd Se Cd Se Cd Se Cd Se Cd Se Cd Se Cd Se Cd Se Cd Se Cd Se Cd Se Cd Se Cd Se Cd Se Cd Se Cd Se", "substrate_atoms": 140, "positions_from_the_learned_potential_A": [[-10.02, 3.98, 6.65], [-11.5, 4.01, 8.44], [-8.54, 4.01, 8.44], [-8.01, 6.01, 9.76], [-8.01, 2.0, 9.76], [-10.02, 6.03, 11.19], [-10.02, 1.98, 11.19], [-10.02, 4.01, 12.6], [-6.01, 4.01, 12.6], [-8.01, 0.0, 14.01], [-8.01, 4.01, 14.01], [-8.01, 6.01, 15.43], [-8.01, 2.0, 15.43], [-10.02, 6.01, 16.85], [-10.02, 2.0, 16.85], [-10.02, 4.01, 18.26], [-6.01, 4.01, 18.26], [-8.01, 0.0, 19.68], [-8.01, 4.01, 19.68], [-8.04, 6.01, 21.09], [-8.09, 2.02, 21.04], [-6.13, 2.02, 22.44], [-6.11, 6.04, 22.54], [-9.98, 4.0, 24.1], [-6.12, 4.0, 23.88], [-8.1, -0.72, 25.0], [-7.92, 3.56, 25.45], [-8.14, 1.25, 26.39], [-14.02, 7.99, 6.65], [-15.51, 8.01, 8.44], [-12.55, 8.02, 8.44], [-8.01, -2.0, 9.76], [-12.02, 6.01, 9.76], [-10.02, -1.98, 11.19], [-14.02, 5.99, 11.19], [-14.03, 8.01, 12.6], [-10.02, 8.01, 12.6], [-12.02, 4.01, 14.01], [-12.02, 8.01, 14.01], [-8.01, -2.0, 15.43], [-12.02, 6.01, 15.43], [-10.02, -2.0, 16.85], [-14.03, 6.01, 16.85], [-14.03, 8.01, 18.26], [-10.02, 8.01, 18.26], [-12.02, 4.01, 19.68], [-12.02, 8.01, 19.68], [-7.99, -2.0, 21.09], [-11.94, 6.0, 21.15], [-9.94, 6.02, 22.63], [-5.91, -1.96, 22.44], [-13.95, 8.06, 23.82], [-9.87, 8.14, 23.94], [-12.08, 4.17, 25.41], [-11.95, 8.29, 25.19], [-12.21, 6.3, 26.6], [-2.0, 3.98, 6.65], [-3.48, 4.01, 8.44], [-12.55, 0.0, 8.44], [-12.02, 2.0, 9.76], [-12.02, -2.0, 9.76], [-14.03, 2.03, 11.19], [-2.0, 1.98, 11.19], [-2.0, 4.01, 12.6], [-10.02, 0.0, 12.6], [-0.0, 0.0, 14.01], [-12.02, 0.0, 14.01], [-12.02, 2.0, 15.43], [-12.02, -2.0, 15.43], [-14.03, 2.0, 16.85], [-2.0, 2.0, 16.85], [-2.0, 4.01, 18.26], [-10.02, 0.0, 18.26], [-0.0, 0.0, 19.68], [-12.02, 0.0, 19.68], [-12.03, 2.0, 21.11], [-12.12, -2.03, 21.08], [-10.08, -2.0, 22.37], [-10.02, 2.08, 22.51], [-2.05, 3.98, 23.99], [-10.09, -0.01, 23.77], [-11.72, -3.83, 25.44], [-11.98, 0.09, 25.27], [-11.29, -1.75, 26.67], [-6.01, 7.99, 6.65], [-7.49, 8.01, 8.44], [-4.53, 8.02, 8.44], [-4.01, 10.02, 9.76], [-4.0, 6.01, 9.76], [-6.01, 10.04, 11.19], [-6.01, 5.99, 11.19], [-6.01, 8.01, 12.6], [-14.03, 4.01, 12.6], [-4.01, 4.01, 14.01], [-4.01, 8.01, 14.01], [-4.01, 10.02, 15.43], [-4.01, 6.01, 15.43], [-6.01, 10.02, 16.85], [-6.01, 6.01, 16.85], [-6.01, 8.01, 18.26], [-14.03, 4.01, 18.26], [-4.01, 4.01, 19.68], [-4.01, 8.01, 19.68], [-3.95, 10.01, 21.08], [-4.06, 6.02, 21.14], [-2.02, 5.95, 22.49], [-13.98, 6.01, 22.48], [-6.05, 8.03, 24.05], [-13.98, 3.98, 23.89], [-4.15, 3.54, 25.23], [-3.95, 7.34, 25.02], [-4.5, 5.71, 26.7], [-6.01, -0.02, 6.65], [-7.49, -0.0, 8.44], [-4.53, 0.0, 8.44], [-4.01, 2.0, 9.76], [-8.01, 10.02, 9.76], [-6.01, 2.03, 11.19], [-10.02, 9.99, 11.19], [-6.01, 0.0, 12.6], [-2.0, 0.0, 12.6], [-8.01, 8.01, 14.01], [-4.01, 0.0, 14.01], [-4.01, 2.0, 15.43], [-8.01, 10.02, 15.43], [-6.01, 2.0, 16.85], [-6.01, -2.0, 16.85], [-6.01, 0.0, 18.26], [-2.0, 0.0, 18.26], [-8.01, 8.01, 19.68], [-4.01, 0.0, 19.68], [-4.04, 1.99, 21.14], [-7.91, 10.02, 21.09], [-5.9, 9.98, 22.53], [-2.05, 1.97, 22.59], [-6.1, 0.03, 23.82], [-1.73, -0.1, 24.03], [-8.0, 8.85, 25.4], [-4.79, 0.99, 25.71], [-3.22, -0.83, 25.83], [-9.63, 6.07, 48.6], [-7.76, 4.47, 49.35], [-6.39, 4.93, 47.17], [-5.55, 7.44, 46.99], [-10.04, 5.94, 44.86], [-7.86, 4.44, 44.96], [-6.42, 4.92, 42.79], [-5.57, 7.43, 42.79], [-10.09, 5.92, 40.65], [-7.9, 4.42, 40.65], [-6.42, 4.92, 38.52], [-5.57, 7.43, 38.52], [-10.09, 5.92, 36.38], [-7.9, 4.42, 36.38], [-6.42, 4.92, 34.25], [-5.57, 7.43, 34.25], [-10.01, 5.94, 32.23], [-7.83, 4.46, 32.03], [-6.35, 5.03, 29.89], [-5.57, 7.58, 30.11], [-9.97, 6.15, 27.76], [-8.02, 4.45, 27.76], [-3.62, 8.08, 48.6], [-13.77, 2.47, 49.35], [-12.4, 2.93, 47.17], [-11.56, 5.44, 46.99], [-4.03, 7.94, 44.86], [-13.87, 2.44, 44.96], [-12.43, 2.92, 42.79], [-11.58, 5.43, 42.79], [-4.08, 7.93, 40.65], [-13.91, 2.42, 40.65], [-12.43, 2.92, 38.52], [-11.58, 5.43, 38.52], [-4.08, 7.93, 36.38], [-13.91, 2.42, 36.38], [-12.43, 2.92, 34.25], [-11.58, 5.43, 34.25], [-4.03, 8.22, 32.26], [-14.07, 2.42, 32.2], [-12.15, 3.1, 30.68], [-11.4, 5.44, 30.06], [-4.44, 8.11, 27.87], [-12.16, 2.1, 26.78], [-8.3, 2.07, 48.6], [-6.43, 0.46, 49.35], [-5.06, 0.92, 47.17], [-4.21, 3.43, 46.99], [-8.71, 1.93, 44.86], [-6.52, 0.43, 44.96], [-5.08, 0.91, 42.79], [-4.23, 3.42, 42.79], [-8.75, 1.91, 40.65], [-6.57, 0.42, 40.65], [-5.08, 0.91, 38.52], [-4.23, 3.42, 38.52], [-8.75, 1.91, 36.38], [-6.57, 0.42, 36.38], [-5.08, 0.91, 34.25], [-4.23, 3.42, 34.25], [-8.64, 1.97, 32.25], [-6.6, 0.36, 32.12], [-5.09, 1.21, 30.18], [-4.14, 3.61, 29.92], [-9.75, 2.29, 28.1], [-6.19, 0.56, 27.71], [-2.28, 4.07, 48.6], [-12.44, -1.54, 49.35], [-11.07, -1.08, 47.17], [-10.22, 1.43, 46.99], [-2.7, 3.94, 44.86], [-12.53, -1.57, 44.96], [-11.09, -1.09, 42.79], [-10.24, 1.42, 42.79], [-2.74, 3.92, 40.65], [-12.58, -1.59, 40.65], [-11.09, -1.09, 38.52], [-10.24, 1.42, 38.52], [-2.74, 3.92, 36.38], [-12.58, -1.59, 36.38], [-11.09, -1.09, 34.25], [-10.24, 1.42, 34.25], [-2.73, 3.86, 32.15], [-12.57, -1.63, 32.16], [-11.03, -1.34, 30.03], [-10.36, 1.25, 30.34], [-2.49, 4.55, 27.84], [-1.08, 2.35, 28.29], [-6.96, -1.94, 48.6], [-9.1, 8.48, 49.35], [-7.73, 8.94, 47.17], [-2.87, -0.57, 46.99], [-7.37, -2.08, 44.86], [-9.2, 8.45, 44.96], [-7.75, 8.93, 42.79], [-2.89, -0.58, 42.79], [-7.42, -2.09, 40.65], [-9.24, 8.43, 40.65], [-7.75, 8.93, 38.52], [-2.89, -0.58, 38.52], [-7.42, -2.09, 36.38], [-9.24, 8.43, 36.38], [-7.75, 8.93, 34.25], [-2.89, -0.58, 34.25], [-7.53, -2.17, 32.03], [-9.28, 8.46, 32.12], [-7.76, 9.04, 30.1], [-3.06, -0.48, 30.35], [-7.29, -2.02, 27.38], [-8.87, 8.61, 27.69], [-0.95, 0.06, 48.6], [-15.11, 6.48, 49.35], [-13.74, 6.93, 47.17], [-8.88, -2.58, 46.99], [-1.36, -0.07, 44.86], [-15.21, 6.45, 44.96], [-13.76, 6.92, 42.79], [-8.91, -2.59, 42.79], [-1.41, -0.09, 40.65], [-15.25, 6.43, 40.65], [-13.76, 6.92, 38.52], [-8.91, -2.59, 38.52], [-1.41, -0.09, 36.38], [-15.25, 6.43, 36.38], [-13.76, 6.92, 34.25], [-8.91, -2.59, 34.25], [-1.18, -0.19, 32.28], [-14.98, 6.54, 31.84], [-13.4, 6.94, 29.0], [-8.72, -2.56, 29.64], [-1.99, -0.26, 28.05], [-3.69, 10.61, 27.44]], "relaxed_positions_A": [[-10.02, 3.98, 6.65], [-11.5, 4.01, 8.44], [-8.54, 4.01, 8.44], [-8.01, 6.01, 9.76], [-8.01, 2.0, 9.76], [-10.02, 6.03, 11.19], [-10.02, 1.98, 11.19], [-10.02, 4.01, 12.6], [-6.01, 4.01, 12.6], [-8.01, 0.0, 14.01], [-8.01, 4.01, 14.01], [-8.01, 6.01, 15.43], [-8.01, 2.0, 15.43], [-10.02, 6.01, 16.85], [-10.02, 2.0, 16.85], [-10.02, 4.01, 18.26], [-6.01, 4.01, 18.26], [-8.01, 0.0, 19.68], [-8.01, 4.01, 19.68], [-8.05, 6.01, 21.08], [-8.1, 2.02, 21.02], [-6.14, 1.98, 22.42], [-6.1, 6.0, 22.53], [-10.02, 4.01, 24.07], [-6.13, 3.95, 23.85], [-8.13, -0.66, 24.98], [-7.96, 3.58, 25.42], [-8.17, 1.27, 26.42], [-14.02, 7.99, 6.65], [-15.51, 8.01, 8.44], [-12.55, 8.02, 8.44], [-8.01, -2.0, 9.76], [-12.02, 6.01, 9.76], [-10.02, -1.98, 11.19], [-14.02, 5.99, 11.19], [-14.03, 8.01, 12.6], [-10.02, 8.01, 12.6], [-12.02, 4.01, 14.01], [-12.02, 8.01, 14.01], [-8.01, -2.0, 15.43], [-12.02, 6.01, 15.43], [-10.02, -2.0, 16.85], [-14.03, 6.01, 16.85], [-14.03, 8.01, 18.26], [-10.02, 8.01, 18.26], [-12.02, 4.01, 19.68], [-12.02, 8.01, 19.68], [-7.98, -2.0, 21.08], [-11.98, 6.01, 21.16], [-9.95, 6.02, 22.61], [-5.9, -2.01, 22.43], [-13.93, 8.08, 23.84], [-9.85, 8.1, 23.96], [-12.14, 4.24, 25.37], [-11.93, 8.18, 25.21], [-12.35, 6.29, 26.69], [-2.0, 3.98, 6.65], [-3.48, 4.01, 8.44], [-12.55, 0.0, 8.44], [-12.02, 2.0, 9.76], [-12.02, -2.0, 9.76], [-14.03, 2.03, 11.19], [-2.0, 1.98, 11.19], [-2.0, 4.01, 12.6], [-10.02, 0.0, 12.6], [0.0, 0.0, 14.01], [-12.02, 0.0, 14.01], [-12.02, 2.0, 15.43], [-12.02, -2.0, 15.43], [-14.03, 2.0, 16.85], [-2.0, 2.0, 16.85], [-2.0, 4.01, 18.26], [-10.02, 0.0, 18.26], [0.0, 0.0, 19.68], [-12.02, 0.0, 19.68], [-12.07, 2.01, 21.11], [-12.12, -2.03, 21.07], [-10.08, -2.01, 22.37], [-10.04, 2.1, 22.49], [-2.1, 3.98, 23.97], [-10.12, 0.01, 23.73], [-11.63, -3.67, 25.55], [-12.04, 0.21, 25.23], [-11.2, -1.51, 26.64], [-6.01, 7.99, 6.65], [-7.49, 8.01, 8.44], [-4.53, 8.02, 8.44], [-4.01, 10.02, 9.76], [-4.0, 6.01, 9.76], [-6.01, 10.04, 11.19], [-6.01, 5.99, 11.19], [-6.01, 8.01, 12.6], [-14.03, 4.01, 12.6], [-4.01, 4.01, 14.01], [-4.01, 8.01, 14.01], [-4.01, 10.02, 15.43], [-4.01, 6.01, 15.43], [-6.01, 10.02, 16.85], [-6.01, 6.01, 16.85], [-6.01, 8.01, 18.26], [-14.03, 4.01, 18.26], [-4.01, 4.01, 19.68], [-4.01, 8.01, 19.68], [-3.95, 10.01, 21.09], [-4.07, 6.01, 21.12], [-2.07, 5.99, 22.53], [-14.01, 5.97, 22.55], [-6.04, 7.94, 24.04], [-14.12, 3.96, 23.97], [-4.17, 3.45, 25.26], [-4.06, 7.57, 25.45], [-4.41, 5.44, 26.64], [-6.01, -0.02, 6.65], [-7.49, -0.0, 8.44], [-4.53, 0.0, 8.44], [-4.01, 2.0, 9.76], [-8.01, 10.02, 9.76], [-6.01, 2.03, 11.19], [-10.02, 9.99, 11.19], [-6.01, 0.0, 12.6], [-2.0, 0.0, 12.6], [-8.01, 8.01, 14.01], [-4.01, 0.0, 14.01], [-4.01, 2.0, 15.43], [-8.01, 10.02, 15.43], [-6.01, 2.0, 16.85], [-6.01, -2.0, 16.85], [-6.01, 0.0, 18.26], [-2.0, 0.0, 18.26], [-8.01, 8.01, 19.68], [-4.01, 0.0, 19.68], [-4.02, 1.98, 21.14], [-7.88, 10.02, 21.11], [-5.87, 9.93, 22.59], [-2.03, 1.95, 22.63], [-6.09, -0.03, 23.8], [-1.63, -0.12, 24.1], [-7.94, 8.78, 25.39], [-4.72, 0.91, 25.66], [-3.12, -0.9, 25.87], [-9.6, 6.13, 48.58], [-7.73, 4.53, 49.33], [-6.36, 4.99, 47.15], [-5.51, 7.5, 46.98], [-10.01, 6.0, 44.84], [-7.82, 4.5, 44.94], [-6.38, 4.98, 42.77], [-5.53, 7.49, 42.77], [-10.05, 5.98, 40.63], [-7.87, 4.48, 40.63], [-6.38, 4.98, 38.5], [-5.53, 7.49, 38.5], [-10.05, 5.98, 36.37], [-7.87, 4.48, 36.37], [-6.38, 4.98, 34.23], [-5.53, 7.49, 34.23], [-9.84, 5.88, 32.25], [-7.61, 4.58, 31.9], [-5.83, 5.33, 28.95], [-5.44, 7.77, 29.92], [-10.03, 6.17, 27.72], [-8.09, 4.46, 27.71], [-3.59, 8.14, 48.58], [-13.74, 2.53, 49.33], [-12.37, 2.98, 47.15], [-11.52, 5.49, 46.98], [-4.0, 8.0, 44.84], [-13.84, 2.5, 44.94], [-12.39, 2.97, 42.77], [-11.54, 5.48, 42.77], [-4.04, 7.98, 40.63], [-13.88, 2.48, 40.63], [-12.39, 2.97, 38.5], [-11.54, 5.48, 38.5], [-4.04, 7.98, 36.37], [-13.88, 2.48, 36.37], [-12.39, 2.97, 34.23], [-11.54, 5.48, 34.23], [-4.06, 8.21, 32.15], [-14.05, 2.46, 32.2], [-12.14, 3.13, 30.66], [-11.35, 5.48, 30.11], [-4.43, 8.78, 27.65], [-12.14, 2.21, 26.76], [-8.26, 2.12, 48.58], [-6.39, 0.52, 49.33], [-5.02, 0.98, 47.15], [-4.17, 3.49, 46.98], [-8.67, 1.99, 44.84], [-6.49, 0.49, 44.94], [-5.04, 0.97, 42.77], [-4.19, 3.48, 42.77], [-8.72, 1.97, 40.63], [-6.53, 0.47, 40.63], [-5.04, 0.97, 38.5], [-4.19, 3.48, 38.5], [-8.72, 1.97, 36.37], [-6.53, 0.47, 36.37], [-5.04, 0.97, 34.23], [-4.19, 3.48, 34.23], [-8.58, 2.22, 32.27], [-6.64, 0.44, 32.18], [-5.19, 1.26, 30.18], [-4.1, 3.58, 29.93], [-9.79, 2.31, 28.12], [-6.18, 0.56, 27.66], [-2.25, 4.13, 48.58], [-12.4, -1.48, 49.33], [-11.03, -1.02, 47.15], [-10.19, 1.49, 46.98], [-2.66, 3.99, 44.84], [-12.5, -1.51, 44.94], [-11.06, -1.03, 42.77], [-10.21, 1.48, 42.77], [-2.71, 3.98, 40.63], [-12.54, -1.53, 40.63], [-11.06, -1.03, 38.5], [-10.21, 1.48, 38.5], [-2.71, 3.98, 36.37], [-12.54, -1.53, 36.37], [-11.06, -1.03, 34.23], [-10.21, 1.48, 34.23], [-2.72, 3.9, 32.11], [-12.56, -1.6, 32.17], [-10.99, -1.27, 30.08], [-10.31, 1.31, 30.4], [-2.36, 4.69, 27.9], [-0.97, 2.51, 28.29], [-6.92, -1.88, 48.58], [-9.06, 8.54, 49.33], [-7.69, 9.0, 47.15], [-2.84, -0.52, 46.98], [-7.34, -2.02, 44.84], [-9.16, 8.51, 44.94], [-7.72, 8.98, 42.77], [-2.86, -0.53, 42.77], [-7.38, -2.04, 40.63], [-9.2, 8.49, 40.63], [-7.72, 8.98, 38.5], [-2.86, -0.53, 38.5], [-7.38, -2.04, 36.37], [-9.2, 8.49, 36.37], [-7.72, 8.98, 34.23], [-2.86, -0.53, 34.23], [-7.44, -2.1, 32.03], [-9.25, 8.46, 32.13], [-7.74, 8.98, 30.05], [-3.17, -0.48, 30.34], [-7.33, -2.02, 27.32], [-8.89, 8.61, 27.65], [-0.91, 0.12, 48.58], [-15.07, 6.53, 49.33], [-13.7, 6.99, 47.15], [-8.85, -2.52, 46.98], [-1.33, -0.01, 44.84], [-15.17, 6.5, 44.94], [-13.73, 6.98, 42.77], [-8.87, -2.53, 42.77], [-1.37, -0.03, 40.63], [-15.21, 6.49, 40.63], [-13.73, 6.98, 38.5], [-8.87, -2.53, 38.5], [-1.37, -0.03, 36.37], [-15.21, 6.49, 36.37], [-13.73, 6.98, 34.23], [-8.87, -2.53, 34.23], [-1.23, -0.14, 32.16], [-14.99, 6.58, 31.86], [-13.4, 7.02, 29.39], [-8.66, -2.44, 29.68], [-2.02, -0.05, 28.12], [-3.54, 11.28, 27.76]], "largest_force_eV_per_A": 0.053}, "notes_on_the_results": {"warnings": ["Alone, the slab of AlAs has states deep in its gap, as a face that isn't fully reconstructed does. Its bare levels, the dipole and the work may therefore be far from a real surface's, and so may the line-up where the crystals hardly bond.", "The joined cell has rearranged, moving an atom of As in AlAs by 1.7 Å and an atom of Se in CdSe by 2.1 Å, and another search could end elsewhere."]}, "run_times": ["structure search with the learned potential PET-MAD and D3 (272 atoms): 887 s on 16 vCPUs (AMD EPYC).", "r²SCAN+rVV10 potentials and edges of a bulk crystal in our DFT code, 2 runs (2 atoms): 4 to 6 s each on 16 vCPUs (AMD EPYC, Intel Xeon).", "HSE06 band edges of a bulk crystal in our DFT code, 2 runs (2 atoms): 6 to 11 s each on 16 vCPUs (AMD EPYC, Intel Xeon).", "r²SCAN+rVV10 relaxation of a slab in our DFT code, 2 runs (272 atoms): 448 to 1,181 s each on 60 vCPUs (AMD EPYC, Intel Xeon).", "r²SCAN+rVV10 single point of a slab in our DFT code, 2 runs (272 atoms): 295 to 334 s each on 60 vCPUs (AMD EPYC, Intel Xeon).", "r²SCAN+rVV10 relaxation of a slab in our DFT code, 3 runs (132 to 140 atoms): 154 to 280 s each on 16 vCPUs (AMD EPYC, Intel Xeon).", "r²SCAN+rVV10 single point of a slab in our DFT code, 3 runs (132 to 140 atoms): 89 to 250 s each on 16 vCPUs (AMD EPYC).", "r²SCAN+rVV10 relaxation of a slab in our DFT code, with no result as it stopped with an error, 4 runs: 337 to 535 s each on 16 vCPUs (AMD EPYC, Intel Xeon).", "r²SCAN+rVV10 single point of a slab in our DFT code, with no result as it stopped with an error, 4 runs: 352 to 438 s each on 16 vCPUs (AMD EPYC, Intel Xeon)."]}